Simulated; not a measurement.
{"series": "Thermal ALD from Ir(C2H4)2Cp and H2O", "what_changes": "the film or its face", "about": "These values are gathered from the members' own records, and the series may have further members that aren't given here. A pair of members is compared in the methods that have both. The methods disagree on it if two put it in opposite orders, each by more than any stated margin, and it's otherwise too close to tell if one is within that margin. Signs are counted likewise. A percentage is null where the mean size is within the margin. Agreement between methods doesn't show that they're right.", "quantities": [{"quantity": "the lowest temperature at which the film grows, limited or not, in K", "methods_and_checks": ["Our own mean-field simulations of thermal ALD on one face of the film, every 25 °C from 50 to 650 °C, with rate constants from plane-wave DFT: rev-vdW-DF2's structures and vibrations, and each functional's single points. Doses are 10 Pa of the precursor for 2 s and 100 Pa of each co-reactant for 10 s. optB88-vdW is close kin to rev-vdW-DF2, and RPBE has no dispersion, which can give a molecule a false barrier to landing. The model has only the film's own surface and buries free carbon only where a quantity says so, so it can miss the decomposition that ends a real window. It assumes that by-products never return, so that an uphill cycle can run, that a dose of Si or B limits itself, and that just one layer of a compound film can react in a cycle, and mixes freely. It also assumes that H and a co-reactant's own species don't crowd the precursor's, though in DFT's layers they do. Many windows rest on that, so a note gives rev-vdW-DF2's value with shared crowding where it differs. Each cycle has its own list of steps, whose choice can change a carbon-bearing precursor's growth hundreds of times, and decide whether there is any. A full layer can jam, since a step's products need their whole size in it, which can give a false lack of growth. Growth can be very sensitive to those sizes: making one residue 7% smaller cut one cycle's a hundredfold, and giving fragments that differ only in H their own sizes, in place of one, moved some onsets by over 200 K, in several functionals alike. Growth counts as the film's where it's near its composition, the precursor doesn't go on depositing with its residues, and no one foreign solid stays favoured, with over one atom a nm² of its foreign elements on the face, through all the doses (in unlimited growth, the precursor's) of the last cycle, or of most of the last ones where they swing. One usually is after some dose, so a real film may be impure. Growth doesn't count as self-limited where a longer dose of the precursor, or of a co-reactant with Al or Zn, was found to raise the deposit steeply, to several layers. All four functionals put every checked deposition from a halide, a carbonyl or RuO4 too far uphill, by about half of its enthalpy's mean size, so a lack of growth, or etching, may be false even where they agree. This model missed our pass mark against published processes (70% of each outcome right, and temperatures within 50 K, better than guessing their median and 75% in order). So did an earlier version, whose cases guided its changes. It ran at its own doses, on flat faces, and is fitted to no case, but wasn't built blind to any. Growth counted, self-limited or not, at any temperature that the paper tried, unless one foreign solid stayed favoured. The figures are rev-vdW-DF2's. Its new cases are too few for a pass. Of 6 processes that grew the metal, it grew it in 3, but all of those are just old cases with one more dose. In 6 that grew an oxide or a nitride, it grew no metal, but nothing else either. For 7 precursors, its temperatures of decomposition were a mean 219 K from the published ones (42% of the absolute temperature; +162 K with its sign), or 120 K (23%; +40 K) if their carbon can become graphite, against 85 K for guessing their median. Many of the published ones are only upper bounds, and one is disputed. On the old cases, which are no test of the changes, it grew the metal in 19 of the 24 that did (RPBE in 4, and rev-vdW-DF2 in 2 if every adsorbate crowds every other), and wrongly in 3 of the 11 that didn't. It was off by 78 K (16%; +58 K) in 18 lowest reported temperatures of growth, against 47 K for guessing, and by 267 K (50%; +255 K) in 8 of decomposition, or 126 K (24%; +37 K) with graphite, against 86 K. Temperatures outside 50 to 650 °C count as those ends, and without graphite 9 of the 15 precursors didn't decompose below 650 °C. Most of the processes that grew the metal burn the ligands of Ru, Rh or Ir, and none confirms the model's growth from a chloride, or of a silicide or an aluminide. The model also missed our pass mark on published processes for Co, Cu, Ni, Pt, W and four nitrides, with no silicide or aluminide among them. They were listed beforehand, but the model was then changed after runs on closely related cycles, and a few weren't calculated. In rev-vdW-DF2 it grew the metal in 13 of 15 that did (7 if every adsorbate crowds every other, and 4 in RPBE), though two of those were only a Cu precursor's own decomposition. The count stayed at 13 until more of nitrogen's steps were added, which made it 14, but that came after these results had been seen, so the gain is no test. It grew the metal in just 2 of 12 more that had been set aside as poorer tests. It grew a conducting nitride in 2 of 10 that did, and only from 450 °C. Of 28 that gave an oxide, another nitride or nothing, it wrongly grew the conductor in 11 (4 with that crowding), and nothing in 14. With O₂ or O₃ as the only co-reactant, all 12 processes of Co, Cu, Ni and W really gave oxides, but it gave the metal in 7. It was off by a mean 122 K (23% of the absolute temperature; +89 K with its sign) in 11 lowest reported temperatures of growth, most of all on the nitrides, against 79 K for guessing their median. In 11 temperatures of decomposition, many only bounds and none on Cu or Ni, it was off by 264 K (51%; +264 K), or 135 K (26%; +84 K) with graphite, against 66 K. Those figures count as 650 °C the 2 that didn't grow below that, and the 7 that didn't decompose (1 with graphite)."], "members": [{"member": "Ir(100)", "note": "None up to 923 K in RPBE. With shared crowding, none. At 325 °C rev-vdW-DF2 favours solid C after Ir(C2H4)2Cp, by 1.19 eV an atom. The model keeps such atoms on top, for another dose to remove, so a real film may be less pure, or that solid. The precursor's carbon has no sink in the model's main runs, so any that stays shuts the face, and limits the growth by assumption. A lack of deposition by the precursor alone, or a window's upper end, is therefore no sign that it's stable. In the other limit, if its carbon can also become graphite with no barrier, which may be too easy, the precursor alone first goes on depositing at 250 °C in rev-vdW-DF2. Only bare C atoms and chains become graphite, so any other fragments can jam the face, and delay that by over 100 K.", "rev-vdW-DF2": 498.0, "r²SCAN+rVV10": 548.0, "optB88-vdW": 498.0}, {"member": "Ir(111)", "note": "None up to 923 K in RPBE. With shared crowding, 673 K. At 400 °C rev-vdW-DF2 favours solid C after Ir(C2H4)2Cp, by 0.79 eV an atom. The model keeps such atoms on top, for another dose to remove, so a real film may be less pure, or that solid. The precursor's carbon has no sink in the model's main runs, so any that stays shuts the face, and limits the growth by assumption. A lack of deposition by the precursor alone, or a window's upper end, is therefore no sign that it's stable. In the other limit, if its carbon can also become graphite with no barrier, which may be too easy, the precursor alone first goes on depositing at 400 °C in rev-vdW-DF2. Only bare C atoms and chains become graphite, so any other fragments can jam the face, and delay that by over 100 K.", "rev-vdW-DF2": 648.0, "r²SCAN+rVV10": 673.0, "optB88-vdW": 648.0}, {"member": "Ir(211)", "note": "With shared crowding, 848 K. The cycles already deposit from 348 K in rev-vdW-DF2 (solid C) and 548 K in RPBE (solid C), and only the favouring of that solid keeps this from counting. How much of it would form wasn't calculated. At 325 °C rev-vdW-DF2 favours solid C after Ir(C2H4)2Cp, by 1.05 eV an atom. The model keeps such atoms on top, for another dose to remove, so a real film may be less pure, or that solid. In the model all sites are alike, and each fragment and top has the best place that was found, so on this face every site can act as the step's edge, and the terraces have no paths of their own. As the precursor lands, a ligand already lets go of much of its hold on the metal, so its binding includes that, and its first barriers aren't those of the whole molecule. Whether a search finds such a form is partly chance, and can make similar precursors' binding differ by over 2 eV. The precursor's carbon has no sink in the model's main runs, so any that stays shuts the face, and limits the growth by assumption. A lack of deposition by the precursor alone, or a window's upper end, is therefore no sign that it's stable. In the other limit, if its carbon can also become graphite with no barrier, which may be too easy, the precursor alone first goes on depositing at 400 °C in rev-vdW-DF2. Only bare C atoms and chains become graphite, so any other fragments can jam the face, and delay that by over 100 K. ", "rev-vdW-DF2": 523.0, "r²SCAN+rVV10": 573.0, "optB88-vdW": 523.0, "RPBE": 598.0}], "agreement": {"margin": 25.0, "all methods but RPBE": {"on_each_member's_sign": {"agree": 3, "disagree": 0}, "on_each_pair's_order": {"agree": 2, "disagree": 0, "too_close_to_tell": 1}}, "all methods": {"on_each_member's_sign": {"agree": 3, "disagree": 0}, "on_each_pair's_order": {"agree": 2, "disagree": 0, "too_close_to_tell": 1}}, "r²SCAN+rVV10 against rev-vdW-DF2": {"on_each_member's_sign": {"agree": 3, "disagree": 0}, "on_each_pair's_order": {"agree": 2, "disagree": 0, "too_close_to_tell": 1}, "mean_difference": 41.7, "mean_absolute_difference_as_percent_of_the_mean_size": 7.5, "mean_absolute_difference_in_changes_between_members_as_percent_of_their_mean_size": 16.7}, "optB88-vdW against rev-vdW-DF2": {"on_each_member's_sign": {"agree": 3, "disagree": 0}, "on_each_pair's_order": {"agree": 2, "disagree": 0, "too_close_to_tell": 1}, "mean_difference": 0.0, "mean_absolute_difference_as_percent_of_the_mean_size": 0.0, "mean_absolute_difference_in_changes_between_members_as_percent_of_their_mean_size": 0.0}}}, {"quantity": "the lowest temperature at which one dose of the precursor by itself leaves a C atom a nm² in broken ligands, in K", "methods_and_checks": ["Our own mean-field simulations of thermal ALD on one face of the film, every 25 °C from 50 to 650 °C, with rate constants from plane-wave DFT: rev-vdW-DF2's structures and vibrations, and each functional's single points. Doses are 10 Pa of the precursor for 2 s and 100 Pa of each co-reactant for 10 s. optB88-vdW is close kin to rev-vdW-DF2, and RPBE has no dispersion, which can give a molecule a false barrier to landing. The model has only the film's own surface and buries free carbon only where a quantity says so, so it can miss the decomposition that ends a real window. It assumes that by-products never return, so that an uphill cycle can run, that a dose of Si or B limits itself, and that just one layer of a compound film can react in a cycle, and mixes freely. It also assumes that H and a co-reactant's own species don't crowd the precursor's, though in DFT's layers they do. Many windows rest on that, so a note gives rev-vdW-DF2's value with shared crowding where it differs. Each cycle has its own list of steps, whose choice can change a carbon-bearing precursor's growth hundreds of times, and decide whether there is any. A full layer can jam, since a step's products need their whole size in it, which can give a false lack of growth. Growth can be very sensitive to those sizes: making one residue 7% smaller cut one cycle's a hundredfold, and giving fragments that differ only in H their own sizes, in place of one, moved some onsets by over 200 K, in several functionals alike. Growth counts as the film's where it's near its composition, the precursor doesn't go on depositing with its residues, and no one foreign solid stays favoured, with over one atom a nm² of its foreign elements on the face, through all the doses (in unlimited growth, the precursor's) of the last cycle, or of most of the last ones where they swing. One usually is after some dose, so a real film may be impure. Growth doesn't count as self-limited where a longer dose of the precursor, or of a co-reactant with Al or Zn, was found to raise the deposit steeply, to several layers. All four functionals put every checked deposition from a halide, a carbonyl or RuO4 too far uphill, by about half of its enthalpy's mean size, so a lack of growth, or etching, may be false even where they agree. This model missed our pass mark against published processes (70% of each outcome right, and temperatures within 50 K, better than guessing their median and 75% in order). So did an earlier version, whose cases guided its changes. It ran at its own doses, on flat faces, and is fitted to no case, but wasn't built blind to any. Growth counted, self-limited or not, at any temperature that the paper tried, unless one foreign solid stayed favoured. The figures are rev-vdW-DF2's. Its new cases are too few for a pass. Of 6 processes that grew the metal, it grew it in 3, but all of those are just old cases with one more dose. In 6 that grew an oxide or a nitride, it grew no metal, but nothing else either. For 7 precursors, its temperatures of decomposition were a mean 219 K from the published ones (42% of the absolute temperature; +162 K with its sign), or 120 K (23%; +40 K) if their carbon can become graphite, against 85 K for guessing their median. Many of the published ones are only upper bounds, and one is disputed. On the old cases, which are no test of the changes, it grew the metal in 19 of the 24 that did (RPBE in 4, and rev-vdW-DF2 in 2 if every adsorbate crowds every other), and wrongly in 3 of the 11 that didn't. It was off by 78 K (16%; +58 K) in 18 lowest reported temperatures of growth, against 47 K for guessing, and by 267 K (50%; +255 K) in 8 of decomposition, or 126 K (24%; +37 K) with graphite, against 86 K. Temperatures outside 50 to 650 °C count as those ends, and without graphite 9 of the 15 precursors didn't decompose below 650 °C. Most of the processes that grew the metal burn the ligands of Ru, Rh or Ir, and none confirms the model's growth from a chloride, or of a silicide or an aluminide. The model also missed our pass mark on published processes for Co, Cu, Ni, Pt, W and four nitrides, with no silicide or aluminide among them. They were listed beforehand, but the model was then changed after runs on closely related cycles, and a few weren't calculated. In rev-vdW-DF2 it grew the metal in 13 of 15 that did (7 if every adsorbate crowds every other, and 4 in RPBE), though two of those were only a Cu precursor's own decomposition. The count stayed at 13 until more of nitrogen's steps were added, which made it 14, but that came after these results had been seen, so the gain is no test. It grew the metal in just 2 of 12 more that had been set aside as poorer tests. It grew a conducting nitride in 2 of 10 that did, and only from 450 °C. Of 28 that gave an oxide, another nitride or nothing, it wrongly grew the conductor in 11 (4 with that crowding), and nothing in 14. With O₂ or O₃ as the only co-reactant, all 12 processes of Co, Cu, Ni and W really gave oxides, but it gave the metal in 7. It was off by a mean 122 K (23% of the absolute temperature; +89 K with its sign) in 11 lowest reported temperatures of growth, most of all on the nitrides, against 79 K for guessing their median. In 11 temperatures of decomposition, many only bounds and none on Cu or Ni, it was off by 264 K (51%; +264 K), or 135 K (26%; +84 K) with graphite, against 66 K. Those figures count as 650 °C the 2 that didn't grow below that, and the 7 that didn't decompose (1 with graphite)."], "members": [{"member": "Ir(100)", "note": "None up to 923 K in RPBE. Perhaps lower in rev-vdW-DF2, r²SCAN+rVV10 and optB88-vdW. The precursor's carbon has no sink in the model's main runs, so any that stays shuts the face, and limits the growth by assumption. A lack of deposition by the precursor alone, or a window's upper end, is therefore no sign that it's stable. In the other limit, if its carbon can also become graphite with no barrier, which may be too easy, the precursor alone first goes on depositing at 250 °C in rev-vdW-DF2. Only bare C atoms and chains become graphite, so any other fragments can jam the face, and delay that by over 100 K.", "rev-vdW-DF2": 323.0, "r²SCAN+rVV10": 323.0, "optB88-vdW": 323.0}, {"member": "Ir(111)", "note": "None up to 923 K in RPBE. Perhaps lower in rev-vdW-DF2, r²SCAN+rVV10 and optB88-vdW. The precursor's carbon has no sink in the model's main runs, so any that stays shuts the face, and limits the growth by assumption. A lack of deposition by the precursor alone, or a window's upper end, is therefore no sign that it's stable. In the other limit, if its carbon can also become graphite with no barrier, which may be too easy, the precursor alone first goes on depositing at 400 °C in rev-vdW-DF2. Only bare C atoms and chains become graphite, so any other fragments can jam the face, and delay that by over 100 K.", "rev-vdW-DF2": 323.0, "r²SCAN+rVV10": 323.0, "optB88-vdW": 323.0}, {"member": "Ir(211)", "note": "Perhaps lower in rev-vdW-DF2, r²SCAN+rVV10, optB88-vdW and RPBE. In the model all sites are alike, and each fragment and top has the best place that was found, so on this face every site can act as the step's edge, and the terraces have no paths of their own. As the precursor lands, a ligand already lets go of much of its hold on the metal, so its binding includes that, and its first barriers aren't those of the whole molecule. Whether a search finds such a form is partly chance, and can make similar precursors' binding differ by over 2 eV. The precursor's carbon has no sink in the model's main runs, so any that stays shuts the face, and limits the growth by assumption. A lack of deposition by the precursor alone, or a window's upper end, is therefore no sign that it's stable. In the other limit, if its carbon can also become graphite with no barrier, which may be too easy, the precursor alone first goes on depositing at 400 °C in rev-vdW-DF2. Only bare C atoms and chains become graphite, so any other fragments can jam the face, and delay that by over 100 K.", "rev-vdW-DF2": 323.0, "r²SCAN+rVV10": 323.0, "optB88-vdW": 323.0, "RPBE": 323.0}], "agreement": {"margin": 25.0, "all methods but RPBE": {"on_each_member's_sign": {"agree": 3, "disagree": 0}, "on_each_pair's_order": {"agree": 0, "disagree": 0, "too_close_to_tell": 3}}, "all methods": {"on_each_member's_sign": {"agree": 3, "disagree": 0}, "on_each_pair's_order": {"agree": 0, "disagree": 0, "too_close_to_tell": 3}}, "r²SCAN+rVV10 against rev-vdW-DF2": {"on_each_member's_sign": {"agree": 3, "disagree": 0}, "on_each_pair's_order": {"agree": 0, "disagree": 0, "too_close_to_tell": 3}, "mean_difference": 0.0, "mean_absolute_difference_as_percent_of_the_mean_size": 0.0, "mean_absolute_difference_in_changes_between_members_as_percent_of_their_mean_size": null}, "optB88-vdW against rev-vdW-DF2": {"on_each_member's_sign": {"agree": 3, "disagree": 0}, "on_each_pair's_order": {"agree": 0, "disagree": 0, "too_close_to_tell": 3}, "mean_difference": 0.0, "mean_absolute_difference_as_percent_of_the_mean_size": 0.0, "mean_absolute_difference_in_changes_between_members_as_percent_of_their_mean_size": null}}}, {"quantity": "the lowest temperature at which the precursor by itself goes on depositing if its carbon can also become graphite with no barrier, in K", "methods_and_checks": ["Our own mean-field simulations of thermal ALD on one face of the film, every 25 °C from 50 to 650 °C, with rate constants from plane-wave DFT: rev-vdW-DF2's structures and vibrations, and each functional's single points. Doses are 10 Pa of the precursor for 2 s and 100 Pa of each co-reactant for 10 s. optB88-vdW is close kin to rev-vdW-DF2, and RPBE has no dispersion, which can give a molecule a false barrier to landing. The model has only the film's own surface and buries free carbon only where a quantity says so, so it can miss the decomposition that ends a real window. It assumes that by-products never return, so that an uphill cycle can run, that a dose of Si or B limits itself, and that just one layer of a compound film can react in a cycle, and mixes freely. It also assumes that H and a co-reactant's own species don't crowd the precursor's, though in DFT's layers they do. Many windows rest on that, so a note gives rev-vdW-DF2's value with shared crowding where it differs. Each cycle has its own list of steps, whose choice can change a carbon-bearing precursor's growth hundreds of times, and decide whether there is any. A full layer can jam, since a step's products need their whole size in it, which can give a false lack of growth. Growth can be very sensitive to those sizes: making one residue 7% smaller cut one cycle's a hundredfold, and giving fragments that differ only in H their own sizes, in place of one, moved some onsets by over 200 K, in several functionals alike. Growth counts as the film's where it's near its composition, the precursor doesn't go on depositing with its residues, and no one foreign solid stays favoured, with over one atom a nm² of its foreign elements on the face, through all the doses (in unlimited growth, the precursor's) of the last cycle, or of most of the last ones where they swing. One usually is after some dose, so a real film may be impure. Growth doesn't count as self-limited where a longer dose of the precursor, or of a co-reactant with Al or Zn, was found to raise the deposit steeply, to several layers. All four functionals put every checked deposition from a halide, a carbonyl or RuO4 too far uphill, by about half of its enthalpy's mean size, so a lack of growth, or etching, may be false even where they agree. This model missed our pass mark against published processes (70% of each outcome right, and temperatures within 50 K, better than guessing their median and 75% in order). So did an earlier version, whose cases guided its changes. It ran at its own doses, on flat faces, and is fitted to no case, but wasn't built blind to any. Growth counted, self-limited or not, at any temperature that the paper tried, unless one foreign solid stayed favoured. The figures are rev-vdW-DF2's. Its new cases are too few for a pass. Of 6 processes that grew the metal, it grew it in 3, but all of those are just old cases with one more dose. In 6 that grew an oxide or a nitride, it grew no metal, but nothing else either. For 7 precursors, its temperatures of decomposition were a mean 219 K from the published ones (42% of the absolute temperature; +162 K with its sign), or 120 K (23%; +40 K) if their carbon can become graphite, against 85 K for guessing their median. Many of the published ones are only upper bounds, and one is disputed. On the old cases, which are no test of the changes, it grew the metal in 19 of the 24 that did (RPBE in 4, and rev-vdW-DF2 in 2 if every adsorbate crowds every other), and wrongly in 3 of the 11 that didn't. It was off by 78 K (16%; +58 K) in 18 lowest reported temperatures of growth, against 47 K for guessing, and by 267 K (50%; +255 K) in 8 of decomposition, or 126 K (24%; +37 K) with graphite, against 86 K. Temperatures outside 50 to 650 °C count as those ends, and without graphite 9 of the 15 precursors didn't decompose below 650 °C. Most of the processes that grew the metal burn the ligands of Ru, Rh or Ir, and none confirms the model's growth from a chloride, or of a silicide or an aluminide. The model also missed our pass mark on published processes for Co, Cu, Ni, Pt, W and four nitrides, with no silicide or aluminide among them. They were listed beforehand, but the model was then changed after runs on closely related cycles, and a few weren't calculated. In rev-vdW-DF2 it grew the metal in 13 of 15 that did (7 if every adsorbate crowds every other, and 4 in RPBE), though two of those were only a Cu precursor's own decomposition. The count stayed at 13 until more of nitrogen's steps were added, which made it 14, but that came after these results had been seen, so the gain is no test. It grew the metal in just 2 of 12 more that had been set aside as poorer tests. It grew a conducting nitride in 2 of 10 that did, and only from 450 °C. Of 28 that gave an oxide, another nitride or nothing, it wrongly grew the conductor in 11 (4 with that crowding), and nothing in 14. With O₂ or O₃ as the only co-reactant, all 12 processes of Co, Cu, Ni and W really gave oxides, but it gave the metal in 7. It was off by a mean 122 K (23% of the absolute temperature; +89 K with its sign) in 11 lowest reported temperatures of growth, most of all on the nitrides, against 79 K for guessing their median. In 11 temperatures of decomposition, many only bounds and none on Cu or Ni, it was off by 264 K (51%; +264 K), or 135 K (26%; +84 K) with graphite, against 66 K. Those figures count as 650 °C the 2 that didn't grow below that, and the 7 that didn't decompose (1 with graphite)."], "members": [{"member": "Ir(100)", "note": "No temperature can be given in RPBE. With shared crowding, 573 K. The precursor's carbon has no sink in the model's main runs, so any that stays shuts the face, and limits the growth by assumption. A lack of deposition by the precursor alone, or a window's upper end, is therefore no sign that it's stable. In the other limit, if its carbon can also become graphite with no barrier, which may be too easy, the precursor alone first goes on depositing at 250 °C in rev-vdW-DF2. Only bare C atoms and chains become graphite, so any other fragments can jam the face, and delay that by over 100 K.", "rev-vdW-DF2": 523.0, "r²SCAN+rVV10": 573.0, "optB88-vdW": 523.0}, {"member": "Ir(111)", "note": "No temperature can be given in RPBE. The precursor's carbon has no sink in the model's main runs, so any that stays shuts the face, and limits the growth by assumption. A lack of deposition by the precursor alone, or a window's upper end, is therefore no sign that it's stable. In the other limit, if its carbon can also become graphite with no barrier, which may be too easy, the precursor alone first goes on depositing at 400 °C in rev-vdW-DF2. Only bare C atoms and chains become graphite, so any other fragments can jam the face, and delay that by over 100 K.", "rev-vdW-DF2": 673.0, "r²SCAN+rVV10": 698.0, "optB88-vdW": 673.0}, {"member": "Ir(211)", "note": "Perhaps lower in r²SCAN+rVV10. In the model all sites are alike, and each fragment and top has the best place that was found, so on this face every site can act as the step's edge, and the terraces have no paths of their own. As the precursor lands, a ligand already lets go of much of its hold on the metal, so its binding includes that, and its first barriers aren't those of the whole molecule. Whether a search finds such a form is partly chance, and can make similar precursors' binding differ by over 2 eV. The precursor's carbon has no sink in the model's main runs, so any that stays shuts the face, and limits the growth by assumption. A lack of deposition by the precursor alone, or a window's upper end, is therefore no sign that it's stable. In the other limit, if its carbon can also become graphite with no barrier, which may be too easy, the precursor alone first goes on depositing at 400 °C in rev-vdW-DF2. Only bare C atoms and chains become graphite, so any other fragments can jam the face, and delay that by over 100 K.", "rev-vdW-DF2": 673.0, "r²SCAN+rVV10": 323.0, "optB88-vdW": 673.0, "RPBE": 623.0}], "agreement": {"margin": 25.0, "all methods but RPBE": {"on_each_member's_sign": {"agree": 3, "disagree": 0}, "on_each_pair's_order": {"agree": 1, "disagree": 1, "too_close_to_tell": 1}}, "all methods": {"on_each_member's_sign": {"agree": 3, "disagree": 0}, "on_each_pair's_order": {"agree": 1, "disagree": 1, "too_close_to_tell": 1}}, "r²SCAN+rVV10 against rev-vdW-DF2": {"on_each_member's_sign": {"agree": 3, "disagree": 0}, "on_each_pair's_order": {"agree": 1, "disagree": 1, "too_close_to_tell": 1}, "mean_difference": -91.7, "mean_absolute_difference_as_percent_of_the_mean_size": 22.7, "mean_absolute_difference_in_changes_between_members_as_percent_of_their_mean_size": 266.7}, "optB88-vdW against rev-vdW-DF2": {"on_each_member's_sign": {"agree": 3, "disagree": 0}, "on_each_pair's_order": {"agree": 2, "disagree": 0, "too_close_to_tell": 1}, "mean_difference": 0.0, "mean_absolute_difference_as_percent_of_the_mean_size": 0.0, "mean_absolute_difference_in_changes_between_members_as_percent_of_their_mean_size": 0.0}}}, {"quantity": "the width of the film's window of self-limited growth up to 400 °C, in K (25 for each temperature in it)", "methods_and_checks": ["Our own mean-field simulations of thermal ALD on one face of the film, every 25 °C from 50 to 650 °C, with rate constants from plane-wave DFT: rev-vdW-DF2's structures and vibrations, and each functional's single points. Doses are 10 Pa of the precursor for 2 s and 100 Pa of each co-reactant for 10 s. optB88-vdW is close kin to rev-vdW-DF2, and RPBE has no dispersion, which can give a molecule a false barrier to landing. The model has only the film's own surface and buries free carbon only where a quantity says so, so it can miss the decomposition that ends a real window. It assumes that by-products never return, so that an uphill cycle can run, that a dose of Si or B limits itself, and that just one layer of a compound film can react in a cycle, and mixes freely. It also assumes that H and a co-reactant's own species don't crowd the precursor's, though in DFT's layers they do. Many windows rest on that, so a note gives rev-vdW-DF2's value with shared crowding where it differs. Each cycle has its own list of steps, whose choice can change a carbon-bearing precursor's growth hundreds of times, and decide whether there is any. A full layer can jam, since a step's products need their whole size in it, which can give a false lack of growth. Growth can be very sensitive to those sizes: making one residue 7% smaller cut one cycle's a hundredfold, and giving fragments that differ only in H their own sizes, in place of one, moved some onsets by over 200 K, in several functionals alike. Growth counts as the film's where it's near its composition, the precursor doesn't go on depositing with its residues, and no one foreign solid stays favoured, with over one atom a nm² of its foreign elements on the face, through all the doses (in unlimited growth, the precursor's) of the last cycle, or of most of the last ones where they swing. One usually is after some dose, so a real film may be impure. Growth doesn't count as self-limited where a longer dose of the precursor, or of a co-reactant with Al or Zn, was found to raise the deposit steeply, to several layers. All four functionals put every checked deposition from a halide, a carbonyl or RuO4 too far uphill, by about half of its enthalpy's mean size, so a lack of growth, or etching, may be false even where they agree. This model missed our pass mark against published processes (70% of each outcome right, and temperatures within 50 K, better than guessing their median and 75% in order). So did an earlier version, whose cases guided its changes. It ran at its own doses, on flat faces, and is fitted to no case, but wasn't built blind to any. Growth counted, self-limited or not, at any temperature that the paper tried, unless one foreign solid stayed favoured. The figures are rev-vdW-DF2's. Its new cases are too few for a pass. Of 6 processes that grew the metal, it grew it in 3, but all of those are just old cases with one more dose. In 6 that grew an oxide or a nitride, it grew no metal, but nothing else either. For 7 precursors, its temperatures of decomposition were a mean 219 K from the published ones (42% of the absolute temperature; +162 K with its sign), or 120 K (23%; +40 K) if their carbon can become graphite, against 85 K for guessing their median. Many of the published ones are only upper bounds, and one is disputed. On the old cases, which are no test of the changes, it grew the metal in 19 of the 24 that did (RPBE in 4, and rev-vdW-DF2 in 2 if every adsorbate crowds every other), and wrongly in 3 of the 11 that didn't. It was off by 78 K (16%; +58 K) in 18 lowest reported temperatures of growth, against 47 K for guessing, and by 267 K (50%; +255 K) in 8 of decomposition, or 126 K (24%; +37 K) with graphite, against 86 K. Temperatures outside 50 to 650 °C count as those ends, and without graphite 9 of the 15 precursors didn't decompose below 650 °C. Most of the processes that grew the metal burn the ligands of Ru, Rh or Ir, and none confirms the model's growth from a chloride, or of a silicide or an aluminide. The model also missed our pass mark on published processes for Co, Cu, Ni, Pt, W and four nitrides, with no silicide or aluminide among them. They were listed beforehand, but the model was then changed after runs on closely related cycles, and a few weren't calculated. In rev-vdW-DF2 it grew the metal in 13 of 15 that did (7 if every adsorbate crowds every other, and 4 in RPBE), though two of those were only a Cu precursor's own decomposition. The count stayed at 13 until more of nitrogen's steps were added, which made it 14, but that came after these results had been seen, so the gain is no test. It grew the metal in just 2 of 12 more that had been set aside as poorer tests. It grew a conducting nitride in 2 of 10 that did, and only from 450 °C. Of 28 that gave an oxide, another nitride or nothing, it wrongly grew the conductor in 11 (4 with that crowding), and nothing in 14. With O₂ or O₃ as the only co-reactant, all 12 processes of Co, Cu, Ni and W really gave oxides, but it gave the metal in 7. It was off by a mean 122 K (23% of the absolute temperature; +89 K with its sign) in 11 lowest reported temperatures of growth, most of all on the nitrides, against 79 K for guessing their median. In 11 temperatures of decomposition, many only bounds and none on Cu or Ni, it was off by 264 K (51%; +264 K), or 135 K (26%; +84 K) with graphite, against 66 K. Those figures count as 650 °C the 2 that didn't grow below that, and the 7 that didn't decompose (1 with graphite)."], "members": [{"member": "Ir(100)", "note": "With shared crowding, 0 K. The precursor's own deposition leaves 25 K of rev-vdW-DF2's window if its carbon can also become graphite with no barrier. At 325 °C rev-vdW-DF2 favours solid C after Ir(C2H4)2Cp, by 1.19 eV an atom. The model keeps such atoms on top, for another dose to remove, so a real film may be less pure, or that solid. The precursor's carbon has no sink in the model's main runs, so any that stays shuts the face, and limits the growth by assumption. A lack of deposition by the precursor alone, or a window's upper end, is therefore no sign that it's stable. In the other limit, if its carbon can also become graphite with no barrier, which may be too easy, the precursor alone first goes on depositing at 250 °C in rev-vdW-DF2. Only bare C atoms and chains become graphite, so any other fragments can jam the face, and delay that by over 100 K.", "rev-vdW-DF2": 200.0, "r²SCAN+rVV10": 150.0, "optB88-vdW": 200.0, "RPBE": 0.0}, {"member": "Ir(111)", "note": "With shared crowding, 25 K. The precursor's own deposition leaves 25 K of rev-vdW-DF2's window if its carbon can also become graphite with no barrier. At 400 °C rev-vdW-DF2 favours solid C after Ir(C2H4)2Cp, by 0.79 eV an atom. The model keeps such atoms on top, for another dose to remove, so a real film may be less pure, or that solid. The precursor's carbon has no sink in the model's main runs, so any that stays shuts the face, and limits the growth by assumption. A lack of deposition by the precursor alone, or a window's upper end, is therefore no sign that it's stable. In the other limit, if its carbon can also become graphite with no barrier, which may be too easy, the precursor alone first goes on depositing at 400 °C in rev-vdW-DF2. Only bare C atoms and chains become graphite, so any other fragments can jam the face, and delay that by over 100 K.", "rev-vdW-DF2": 50.0, "r²SCAN+rVV10": 25.0, "optB88-vdW": 50.0, "RPBE": 0.0}, {"member": "Ir(211)", "note": "With shared crowding, 0 K. The precursor's own deposition leaves 150 K of rev-vdW-DF2's window if its carbon can also become graphite with no barrier. At 325 °C rev-vdW-DF2 favours solid C after Ir(C2H4)2Cp, by 1.05 eV an atom. The model keeps such atoms on top, for another dose to remove, so a real film may be less pure, or that solid. In the model all sites are alike, and each fragment and top has the best place that was found, so on this face every site can act as the step's edge, and the terraces have no paths of their own. As the precursor lands, a ligand already lets go of much of its hold on the metal, so its binding includes that, and its first barriers aren't those of the whole molecule. Whether a search finds such a form is partly chance, and can make similar precursors' binding differ by over 2 eV. The precursor's carbon has no sink in the model's main runs, so any that stays shuts the face, and limits the growth by assumption. A lack of deposition by the precursor alone, or a window's upper end, is therefore no sign that it's stable. In the other limit, if its carbon can also become graphite with no barrier, which may be too easy, the precursor alone first goes on depositing at 400 °C in rev-vdW-DF2. Only bare C atoms and chains become graphite, so any other fragments can jam the face, and delay that by over 100 K. ", "rev-vdW-DF2": 175.0, "r²SCAN+rVV10": 125.0, "optB88-vdW": 175.0, "RPBE": 100.0}], "agreement": {"margin": 25.0, "all methods but RPBE": {"on_each_member's_sign": {"agree": 2, "disagree": 0, "too_close_to_tell": 1}, "on_each_pair's_order": {"agree": 2, "disagree": 0, "too_close_to_tell": 1}}, "all methods": {"on_each_member's_sign": {"agree": 1, "disagree": 0, "too_close_to_tell": 2}, "on_each_pair's_order": {"agree": 1, "disagree": 0, "too_close_to_tell": 2}}, "r²SCAN+rVV10 against rev-vdW-DF2": {"on_each_member's_sign": {"agree": 2, "disagree": 0, "too_close_to_tell": 1}, "on_each_pair's_order": {"agree": 2, "disagree": 0, "too_close_to_tell": 1}, "mean_difference": -41.7, "mean_absolute_difference_as_percent_of_the_mean_size": 29.4, "mean_absolute_difference_in_changes_between_members_as_percent_of_their_mean_size": 16.7}, "optB88-vdW against rev-vdW-DF2": {"on_each_member's_sign": {"agree": 3, "disagree": 0}, "on_each_pair's_order": {"agree": 2, "disagree": 0, "too_close_to_tell": 1}, "mean_difference": 0.0, "mean_absolute_difference_as_percent_of_the_mean_size": 0.0, "mean_absolute_difference_in_changes_between_members_as_percent_of_their_mean_size": 0.0}, "RPBE against rev-vdW-DF2": {"on_each_member's_sign": {"agree": 1, "disagree": 0, "too_close_to_tell": 2}, "on_each_pair's_order": {"agree": 1, "disagree": 0, "too_close_to_tell": 2}, "mean_difference": -108.0, "mean_absolute_difference_as_percent_of_the_mean_size": 76.5, "mean_absolute_difference_in_changes_between_members_as_percent_of_their_mean_size": 100.0}}}]}